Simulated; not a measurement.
{"material": "P4/nmm WO₃(001) on I-42m Cu₂ZnGeS₄(001)", "family": "junctions of semiconductors and insulators", "design": {"substrate": "Cu2ZnGeS4", "film": "WO3", "fit": 1}, "method": "One abrupt interface between two stoichiometric slabs in vacuum, at 0 K, with the film strained to the substrate. Indices are on the axes of each space group's standard setting. Each crystal was relaxed beforehand in r²SCAN+rVV10 in VASP. The learned potential PET-MAD ranked its faces and endings, and with D3 chose the arrangement, and but for magnetic metals and some other magnets set the film's thinning and inner displacements and each slab's far face, which DFT holds as they are. r²SCAN+rVV10 in our DFT code (PAW, 480 eV, dipole correction) relaxed up to 6 Å on each side of the interface, and the same atoms of each slab alone, for up to three pairs of endings. The values are those of the pair with the highest work of separation less the cost of its two cuts, which is the potential's less what the bare slabs gain in DFT. Band edges are those of the unstrained bulk crystals in HSE06, plus any spin–orbit shift from r²SCAN in VASP, lined up by the atoms' potentials in each slab's middle, and followed to the interface along any field there.", "check_against_measurements": {"summary": "The valence offsets were compared with published measurements on 103 pairs, whatever face was measured, and the conduction offsets on 40, many of them derived from measured gaps. They were 0.91 and 0.93 eV off (root mean square). Half of the valence offsets were within 0.38 eV, but 19 missed by over 1 eV, and the worst by 3.9 eV. Sorted afterwards, those with a face that is said to be made neutral by a partly filled plane, or with a warning of a field, did no better than predicting no change, and those with a gap of over 6 eV were about 1.2 eV off. The work and the dipole are unchecked. About a fifth of the library was added after this comparison: most of its magnets, ordered alloys and semimetals, every crystal of over 24 atoms, and those with Pr, Nd or a noble gas.", "properties": {"valence offset": {"bar": "missed, with a mean error in a change of 0.92 eV, against a bar of 0.35 and 1.76 for predicting no change", "least_change_taken_as_resolved": "0.95 eV"}, "conduction offset": {"bar": "missed, with a mean error in a change of 0.70 eV, against a bar of 0.35 and 1.42 for predicting no change", "least_change_taken_as_resolved": "0.95 eV"}}}, "warnings": ["Nothing tests how far the two crystals would react in time, or whether this interface could be grown. Other faces, endings or oxygen contents can give very different values."], "caution": "Some of these results are doubtful; see the notes after them.", "substrate": {"formula": "Cu2ZnGeS4", "space_group": "I-42m", "lattice_lengths_A": [5.262, 5.262, 10.58], "face": "(001)", "cells_in_the_ending": 1, "outer_planes_before_relaxing": "Cu, S₂ at 1.3 Å, ZnGe at 2.6 Å (the cut goes through a plane of Cu₂, and leaves it partly filled, with Cu)", "on_the_relaxed_bare_face": "each element's outermost atom lies at a depth of 0.0 Å for Cu, 0.3 Å for S, 1.6 Å for Zn and 1.7 Å for Ge", "hse06_gap_eV": 1.66, "r2scan_rvv10_gap_without_spin_orbit_coupling_eV": 0.8, "spin_orbit_coupling_included": true, "bare_ionisation_energy_eV": 5.41, "bare_electron_affinity_eV": 3.75}, "film": {"formula": "WO3", "space_group": "P4/nmm", "lattice_lengths_A": [5.302, 5.302, 3.92], "face": "(001)", "cells_in_the_ending": 1, "outer_planes_before_relaxing": "O, WO₄ at 2.0 Å, W at 2.3 Å (the cut goes through a plane of O₂, and leaves it partly filled, with O)", "on_the_relaxed_bare_face": "each element's outermost atom lies at a depth of 0.0 Å for O and 1.7 Å for W", "note": "The lattice lengths are the unstrained crystal's, and the bare levels the strained film's.", "hse06_gap_eV": 1.66, "r2scan_rvv10_gap_without_spin_orbit_coupling_eV": 0.94, "spin_orbit_coupling_included": true, "bare_ionisation_energy_eV": 8.81, "bare_electron_affinity_eV": 7.14}, "fit": "1 cell of WO₃(001) on 1 of Cu₂ZnGeS₄(001), with [010] along [100], in 27.7 Å² and 88 atoms; the film is strained by −0.8% and −0.8% in the plane and +1.4% along its normal", "values": {"valence_offset_eV": -1.61, "conduction_offset_eV": -1.61, "work_of_separation_J_per_m2": 0.48, "shortest_distance_across_A": 1.97, "interface_dipole_eV": 1.79, "alignment": "staggered (type II), with the lower conduction edge in WO₃ and the higher valence edge in Cu₂ZnGeS₄"}, "standard_errors": {"valence_offset_eV": 0.2, "conduction_offset_eV": 0.2, "interface_dipole_eV": 0.2}, "definitions": {"valence_offset_eV": "The film's valence edge less the substrate's.", "conduction_offset_eV": "The film's conduction edge less the substrate's.", "work_of_separation_J_per_m2": "The energy to part the interface into two relaxed slabs, with the film still strained.", "shortest_distance_across_A": "The shortest distance between an atom of the substrate and one of the film.", "interface_dipole_eV": "How far joining raises the film's levels against the substrate's, from where a common vacuum level puts them.", "standard_errors": "Rough allowances for tied endings, a field in a slab, charge in r²SCAN's bands or a semimetal's gap on the k-mesh. They aren't statistical, and leave out the method's own error."}, "search": ["the learned potential PET-MAD, with D3's dispersion, relaxed 32 placings, and has a work of separation of 0.57 J/m² for this one", "Cu₂ZnGeS₄ ends, before relaxing and in one cell of its face, in Cu, S₂ at 1.3 Å, ZnGe at 2.6 Å (the cut goes through a plane of Cu₂, and leaves it partly filled, with Cu)", "WO₃ ends, before relaxing and in one cell of its face, in O, WO₄ at 2.0 Å, W at 2.3 Å (the cut goes through a plane of O₂, and leaves it partly filled, with O)"], "other_endings": [], "bonding": "shortest distance across 1.97 Å (O–Cu, the film's atom first); contacts within 1.17 times their covalent radii and 0.7 Å of both atoms' shortest: O–Cu 3.6 per nm² at 1.97 Å", "structure": {"cell_A": [[5.262, 0.0, 0.0], [0.0, 5.262, 0.0], [0.0, 0.0, 64.0]], "symbols": "Cu S S Zn Ge S S Cu Cu S S Zn Ge S S Cu Cu S S Zn Ge S S Cu Cu S S Zn Ge S S Cu Cu S S Zn Ge S S Cu O W O O O O W O O W O O O O W O O W O O O O W O O W O O O O W O O W O O O O W O O W O O O O W O", "substrate_atoms": 40, "positions_from_the_learned_potential_A": [[2.62, 0.0, 6.85], [1.22, 1.54, 7.11], [4.03, 3.74, 7.11], [5.26, 0.0, 8.44], [2.63, 2.63, 8.49], [1.36, 3.93, 9.84], [3.9, 1.35, 9.84], [0.0, 2.63, 11.12], [2.63, 0.0, 11.14], [3.99, 3.99, 12.44], [1.28, 1.28, 12.44], [2.63, 2.63, 13.78], [0.0, 0.0, 13.78], [3.99, 1.28, 15.13], [1.28, 3.99, 15.13], [2.63, 0.0, 16.43], [0.0, 2.63, 16.43], [1.36, 1.36, 17.73], [3.91, 3.91, 17.73], [0.0, 0.0, 19.07], [2.63, 2.63, 19.07], [1.36, 3.91, 20.42], [3.91, 1.36, 20.42], [0.0, 2.63, 21.72], [2.63, 0.0, 21.72], [3.99, 3.99, 23.02], [1.28, 1.28, 23.02], [2.63, 2.63, 24.36], [0.0, 0.0, 24.36], [3.99, 1.28, 25.71], [1.28, 3.99, 25.71], [2.64, 5.25, 27.01], [0.0, 2.63, 27.04], [1.36, 1.33, 28.3], [3.9, 3.92, 28.31], [0.01, 5.26, 29.72], [2.63, 2.62, 29.67], [1.26, 3.76, 31.01], [4.03, 1.53, 31.0], [2.89, 5.05, 31.55], [1.39, 1.6, 57.15], [1.39, 1.59, 55.46], [0.15, 3.04, 55.16], [5.21, 0.36, 55.16], [2.63, 0.15, 55.16], [2.83, 2.84, 55.16], [4.03, 4.22, 54.72], [1.38, 1.6, 53.1], [4.03, 4.22, 53.0], [1.42, 1.6, 51.36], [0.15, 2.99, 51.03], [5.23, 0.38, 51.03], [2.6, 0.18, 51.04], [2.79, 2.83, 51.04], [4.05, 4.23, 50.71], [1.38, 1.59, 49.1], [4.01, 4.23, 48.99], [1.42, 1.6, 47.39], [0.15, 2.99, 47.05], [5.23, 0.38, 47.05], [2.6, 0.18, 47.07], [2.79, 2.83, 47.07], [4.05, 4.23, 46.74], [1.38, 1.59, 45.12], [4.01, 4.23, 45.02], [1.42, 1.6, 43.41], [0.15, 2.99, 43.08], [5.23, 0.38, 43.08], [2.6, 0.18, 43.09], [2.79, 2.83, 43.09], [4.05, 4.23, 42.76], [1.38, 1.59, 41.15], [4.01, 4.23, 41.04], [1.42, 1.6, 39.44], [0.15, 2.99, 39.1], [5.23, 0.38, 39.1], [2.6, 0.18, 39.12], [2.79, 2.83, 39.12], [4.06, 4.23, 38.78], [1.38, 1.59, 37.14], [4.03, 4.23, 37.03], [1.4, 1.58, 35.43], [0.17, 2.95, 34.96], [0.02, 0.37, 34.98], [2.61, 0.23, 34.99], [2.75, 2.82, 35.0], [4.03, 4.21, 34.74], [3.99, 4.24, 33.01]], "relaxed_positions_A": [[2.62, 0.0, 6.85], [1.22, 1.54, 7.11], [4.03, 3.74, 7.11], [5.26, 0.0, 8.44], [2.63, 2.63, 8.49], [1.36, 3.93, 9.84], [3.9, 1.35, 9.84], [0.0, 2.63, 11.12], [2.63, 0.0, 11.14], [3.99, 3.99, 12.44], [1.28, 1.28, 12.44], [2.63, 2.63, 13.78], [0.0, 0.0, 13.78], [3.99, 1.28, 15.13], [1.28, 3.99, 15.13], [2.63, 0.0, 16.43], [0.0, 2.63, 16.43], [1.36, 1.36, 17.73], [3.91, 3.91, 17.73], [0.0, 0.0, 19.07], [2.63, 2.63, 19.07], [1.36, 3.91, 20.42], [3.91, 1.36, 20.42], [0.0, 2.63, 21.72], [2.63, 0.0, 21.72], [3.99, 3.99, 23.02], [1.28, 1.28, 23.02], [2.63, 2.63, 24.36], [0.0, 0.0, 24.36], [3.99, 1.28, 25.71], [1.28, 3.99, 25.71], [2.63, 5.27, 27.02], [-0.0, 2.63, 27.04], [1.35, 1.34, 28.31], [3.9, 3.92, 28.3], [-0.01, 5.27, 29.72], [2.62, 2.63, 29.68], [1.26, 3.79, 31.02], [4.02, 1.53, 31.01], [2.92, 5.04, 31.62], [1.41, 1.59, 57.13], [1.41, 1.58, 55.45], [0.17, 3.03, 55.14], [5.23, 0.35, 55.14], [2.64, 0.15, 55.14], [2.85, 2.83, 55.14], [4.04, 4.22, 54.7], [1.4, 1.59, 53.08], [4.04, 4.22, 52.98], [1.44, 1.59, 51.35], [0.17, 2.98, 51.01], [5.25, 0.37, 51.01], [2.62, 0.17, 51.02], [2.8, 2.82, 51.03], [4.07, 4.22, 50.69], [1.39, 1.59, 49.08], [4.02, 4.22, 48.98], [1.44, 1.59, 47.37], [0.17, 2.98, 47.03], [5.25, 0.37, 47.04], [2.62, 0.17, 47.05], [2.8, 2.82, 47.05], [4.07, 4.22, 46.72], [1.39, 1.59, 45.11], [4.02, 4.22, 45.0], [1.44, 1.59, 43.4], [0.17, 2.98, 43.06], [5.25, 0.37, 43.06], [2.62, 0.17, 43.07], [2.8, 2.82, 43.08], [4.07, 4.22, 42.74], [1.39, 1.59, 41.13], [4.02, 4.22, 41.03], [1.44, 1.59, 39.42], [0.17, 2.98, 39.08], [5.25, 0.37, 39.09], [2.62, 0.17, 39.1], [2.8, 2.82, 39.1], [4.07, 4.23, 38.78], [1.4, 1.58, 37.18], [4.04, 4.22, 37.03], [1.41, 1.58, 35.46], [0.23, 2.99, 35.01], [0.0, 0.41, 35.01], [2.59, 0.19, 35.02], [2.81, 2.77, 35.03], [4.05, 4.21, 34.77], [4.01, 4.23, 33.04]], "largest_force_eV_per_A": 0.024}, "notes_on_the_results": {"known_limit": "Our DFT code often warns that a k-mesh, which is shifted off Γ, lacks the crystal's symmetry. For 107 bulk crystals with that warning, the HSE06 gaps were within 0.1 eV of VASP's. Its effect on the slabs is untested. ", "warnings": ["Cu₂ZnGeS₄'s bare levels, and so the dipole, are those of its partly filled plane, and may be far from a real surface's. So may the line-up, where the crystals hardly bond.", "WO₃'s bare levels, and so the dipole, are those of its partly filled plane, and may be far from a real surface's. So may the line-up, where the crystals hardly bond.", "In r²SCAN's narrower gaps the two crystals' bands overlap, so charge that passes between them may make the offsets too small.", "In the joined cell, through much of the slab of WO₃, some distances between neighbours have changed by about 0.3 Å beyond any strain, so it may no longer have the structure that is named."]}, "run_times": ["structure search with the learned potential PET-MAD and D3 (88 atoms): 169 s on 16 vCPUs (Intel Xeon).", "r²SCAN+rVV10 potentials and edges of a bulk crystal in our DFT code, 2 runs (8 atoms): 7 to 8 s each on 16 vCPUs (AMD EPYC, Intel Xeon).", "HSE06 band edges of a bulk crystal in our DFT code, 2 runs (8 atoms): 5 to 18 s each on 16 vCPUs (AMD EPYC).", "r²SCAN+rVV10 relaxation of a slab in our DFT code, 3 runs (40 to 88 atoms): 45 to 585 s each on 16 vCPUs (AMD EPYC, Intel Xeon).", "r²SCAN+rVV10 single point of a slab in our DFT code, 3 runs (40 to 88 atoms): 20 to 129 s each on 16 vCPUs (AMD EPYC, Intel Xeon)."]}